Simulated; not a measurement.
{"material": "Fm-3m PaAs(100) on I4₁/amd BaCu₂O₂(001)", "family": "metals on semiconductors and insulators", "design": {"substrate": "BaCu2O2", "film": "PaAs", "fit": 1}, "method": "One abrupt interface between two stoichiometric slabs in vacuum, at 0 K, with the film strained to the substrate. Indices are on the axes of each space group's standard setting. Each crystal was relaxed beforehand in r²SCAN+rVV10 in VASP. The learned potential PET-MAD ranked its faces and endings, and with D3 chose the arrangement, and but for magnetic metals and some other magnets set the film's thinning and inner displacements and each slab's far face, which DFT holds as they are. r²SCAN+rVV10 in our DFT code (PAW, 480 eV, dipole correction) relaxed up to 6 Å on each side of the interface, and the same atoms of each slab alone, for up to three pairs of endings. The values are those of the pair with the highest work of separation less the cost of its two cuts, which is the potential's less what the bare slabs gain in DFT. Band edges are those of the unstrained bulk crystals in HSE06, plus any spin–orbit shift from r²SCAN in VASP, lined up by the atoms' potentials in each slab's middle, and followed to the interface along any field there.", "check_against_measurements": {"summary": "The barriers were compared with published measurements on 249 pairs, whatever face was measured and with a pair's two barriers related by its measured gap, and were 0.45 eV off for electrons and 0.53 for holes (root mean square), with the largest misses on wide gaps. Their differences between two substrates under one metal beat predicting none, though for electrons only narrowly without the gaps of over 5 eV, but those between two metals on one substrate didn't: they were 0.44 eV off against 0.38, though 70% of those measured at 0.2 eV or more had the right sign. The works were compared with those of 62 pairs, mostly from liquid drops on ceramics or glass and then raised by 28% (the median by which the solid metals' calculated surface energies exceed their liquids' measured surface tensions), and were 0.76 J/m² too high on average, most of all on nitrides, SiC and diamond, and their differences were worse than predicting none (1.04 against 0.54 J/m²). The dipole is unchecked. Where two metals' barriers were calculated to differ by 0.65 eV or more, the measured difference was typically a third of that, so a ranking of metals is the calculation's, and may not hold in real contacts. The 25 electron barriers that were calculated at 0.6 eV or less, with 1.5 eV or more for holes, were 0.5 eV too low on average. About a fifth of the library was added after this comparison: most of its magnets, ordered alloys and semimetals, every crystal of over 24 atoms, and those with Pr, Nd or a noble gas. Eleven electron barriers with those metals, seven of them Cr's, were then 0.77 eV off, or 0.43 without Cr on BN, which was 2.2 eV too low. Three more were stopped unfinished.", "properties": {"electron barrier": {"bar": "missed, with an error in a change of substrate of 0.63 eV, against a bar of 0.40 and 1.31 for predicting no change", "least_change_taken_as_resolved": "0.65 eV"}, "hole barrier": {"bar": "missed, with an error in a change of substrate of 0.80 eV, against a bar of 0.40 and 1.71 for predicting no change", "least_change_taken_as_resolved": "0.8 eV"}}, "failed": {"a barrier's change between two metals on one substrate": "an error of 0.44 eV, against a bar of 0.40 and 0.38 for predicting no change", "work of separation": "an error in a change of 1.04 J/m², against a bar of 0.45 and 0.54 for predicting no change"}}, "known_limit": "Against measurements of liquid metals on crystals with a gap, this method's works of separation did worse than predicting no change. They are those of ideal, clean faces, and can be many times the measured ones, above all on diamond, SiC and nitrides. Our DFT code often warns that a k-mesh, which is shifted off Γ, lacks the crystal's symmetry. For 107 bulk crystals with that warning, the HSE06 gaps were within 0.1 eV of VASP's. Its effect on the slabs is untested.", "warnings": ["Nothing tests how far the two crystals would react in time, or whether this interface could be grown. Other faces, endings or oxygen contents can give very different values."], "caution": "Some of these results are doubtful; see the notes after them.", "substrate": {"formula": "BaCu2O2", "space_group": "I4_1/amd", "lattice_lengths_A": [5.693, 5.693, 10.027], "face": "(001)", "cells_in_the_ending": 1, "outer_planes_before_relaxing": "Cu, BaO₂ at 1.3 Å, Cu₂ at 2.5 Å (the cut goes through a plane of Cu₂, and leaves it partly filled, with Cu)", "on_the_relaxed_bare_face": "each element's outermost atom lies at a depth of 0.0 Å for O, 0.0 Å for Ba and 0.0 Å for Cu", "hse06_gap_eV": 2.58, "r2scan_rvv10_gap_without_spin_orbit_coupling_eV": 1.58, "spin_orbit_coupling_included": true, "bare_ionisation_energy_eV": 4.2, "bare_electron_affinity_eV": 1.62}, "film": {"formula": "PaAs", "space_group": "Fm-3m", "lattice_lengths_A": [5.767, 5.767, 5.767], "face": "(100)", "cells_in_the_ending": 1, "outer_planes_before_relaxing": "PaAs, PaAs at 2.9 Å", "on_the_relaxed_bare_face": "each element's outermost atom lies at a depth of 0.0 Å for As and 0.4 Å for Pa", "note": "The lattice lengths are the unstrained crystal's, and the bare levels the strained film's.", "bare_work_function_eV": 3.31}, "fit": "2 cells of PaAs(100) on 1 of BaCu₂O₂(001), with [010] along [100], in 32.4 Å² and 56 atoms; the film is strained by −1.3% and −1.3% in the plane and +0.6% along its normal", "values": {"electron_barrier_eV": 0.07, "hole_barrier_eV": 2.52, "work_of_separation_J_per_m2": 2.04, "shortest_distance_across_A": 2.13, "interface_dipole_eV": 1.63}, "standard_errors": {"electron_barrier_eV": 0.2, "hole_barrier_eV": 0.2, "interface_dipole_eV": 0.2}, "definitions": {"electron_barrier_eV": "The substrate's conduction edge less the Fermi level.", "hole_barrier_eV": "The Fermi level less the substrate's valence edge.", "work_of_separation_J_per_m2": "The energy to part the interface into two relaxed slabs, with the film still strained.", "shortest_distance_across_A": "The shortest distance between an atom of the substrate and one of the film.", "interface_dipole_eV": "How far joining raises the film's levels against the substrate's, from where a common vacuum level puts them.", "standard_errors": "Rough allowances for tied endings, a field in a slab, charge in r²SCAN's bands or a semimetal's gap on the k-mesh. They aren't statistical, and leave out the method's own error."}, "search": ["the learned potential PET-MAD, with D3's dispersion, relaxed 32 placings, and has a work of separation of 2.32 J/m² for this one", "BaCu₂O₂ ends, before relaxing and in one cell of its face, in Cu, BaO₂ at 1.3 Å, Cu₂ at 2.5 Å (the cut goes through a plane of Cu₂, and leaves it partly filled, with Cu)", "PaAs ends, before relaxing and in one cell of its face, in PaAs, PaAs at 2.9 Å"], "other_endings": [], "bonding": "shortest distance across 2.13 Å (Pa–O, the film's atom first); contacts within 1.17 times their covalent radii and 0.7 Å of both atoms' shortest: Pa–O 6.2 per nm² at 2.13–2.41 Å, As–Cu 3.1 per nm² at 2.30 Å, As–Ba 3.1 per nm² at 2.97 Å", "structure": {"cell_A": [[5.693, 0.0, 0.0], [0.0, 5.693, 0.0], [0.0, 0.0, 43.2]], "symbols": "Cu O Ba O Cu Cu O Ba O Cu Cu O Ba O Cu Cu O Ba O Cu Cu O Ba O Cu Cu O Ba O Cu Cu O Ba O Cu Cu O Ba O Cu Pa As Pa As Pa As Pa As Pa As Pa As Pa As Pa As", "substrate_atoms": 40, "positions_from_the_learned_potential_A": [[5.68, 1.82, 7.04], [5.66, 0.02, 7.01], [2.85, 5.62, 6.98], [2.84, 2.89, 7.39], [4.2, 2.9, 8.59], [1.48, 2.89, 8.59], [5.69, 2.95, 9.65], [5.69, 0.01, 9.62], [2.84, 0.01, 9.69], [2.84, 4.25, 10.84], [2.85, 1.44, 10.85], [2.85, 2.85, 12.05], [0.0, 2.85, 12.16], [5.69, 5.69, 12.26], [1.42, 0.0, 13.41], [4.27, 0.0, 13.41], [2.85, 0.0, 14.56], [2.85, 2.85, 14.66], [5.69, 2.85, 14.77], [0.0, 1.42, 15.92], [0.0, 4.27, 15.92], [0.0, 0.0, 17.07], [2.85, 0.0, 17.17], [2.85, 2.85, 17.27], [4.27, 2.85, 18.42], [1.42, 2.85, 18.42], [0.0, 2.85, 19.57], [0.0, 0.0, 19.68], [2.85, 5.69, 19.78], [2.84, 4.28, 20.9], [2.84, 1.45, 20.86], [2.81, 2.85, 22.02], [5.69, 2.84, 22.11], [0.01, 0.13, 22.45], [1.44, 5.62, 23.61], [4.26, 5.62, 23.6], [2.85, 5.56, 24.88], [2.87, 2.7, 24.5], [5.64, 2.55, 25.26], [0.01, 4.51, 25.21], [2.79, 2.52, 35.82], [2.78, 5.36, 36.22], [2.79, 5.38, 33.2], [2.79, 2.53, 33.08], [2.8, 2.53, 30.29], [2.8, 5.38, 30.23], [2.8, 5.4, 27.31], [2.8, 2.55, 27.49], [5.63, 5.36, 35.82], [5.63, 2.51, 36.22], [5.64, 2.53, 33.2], [5.64, 5.38, 33.08], [5.65, 5.38, 30.24], [5.64, 2.54, 30.28], [5.65, 2.54, 27.34], [5.65, 5.41, 27.36]], "relaxed_positions_A": [[5.68, 1.82, 7.04], [5.66, 0.02, 7.01], [2.85, 5.62, 6.98], [2.84, 2.89, 7.39], [4.2, 2.9, 8.59], [1.48, 2.89, 8.59], [5.69, 2.95, 9.65], [5.69, 0.01, 9.62], [2.84, 0.01, 9.69], [2.84, 4.25, 10.84], [2.85, 1.44, 10.85], [2.85, 2.85, 12.05], [0.0, 2.85, 12.16], [5.69, 5.69, 12.26], [1.42, 0.0, 13.41], [4.27, 0.0, 13.41], [2.85, 0.0, 14.56], [2.85, 2.85, 14.66], [5.69, 2.85, 14.77], [0.0, 1.42, 15.92], [0.0, 4.27, 15.92], [0.0, 0.0, 17.07], [2.85, 0.0, 17.17], [2.85, 2.85, 17.27], [4.27, 2.85, 18.42], [1.42, 2.85, 18.42], [0.0, 2.85, 19.57], [0.0, 0.0, 19.68], [2.85, 5.69, 19.78], [2.85, 4.27, 20.87], [2.85, 1.45, 20.85], [2.84, 2.85, 21.98], [5.69, 2.83, 22.21], [0.01, 0.16, 22.41], [1.39, 5.62, 23.64], [4.33, 5.63, 23.64], [2.86, 5.57, 24.82], [2.84, 2.67, 24.5], [5.62, 2.52, 25.16], [0.02, 4.46, 25.24], [2.79, 2.48, 35.83], [2.79, 5.33, 36.23], [2.8, 5.34, 33.21], [2.8, 2.5, 33.09], [2.8, 2.5, 30.29], [2.8, 5.35, 30.23], [2.79, 5.38, 27.23], [2.8, 2.51, 27.47], [5.64, 5.33, 35.83], [5.64, 2.48, 36.23], [5.65, 2.5, 33.21], [5.64, 5.35, 33.09], [5.65, 5.33, 30.25], [5.65, 2.48, 30.27], [5.65, 2.49, 27.3], [5.64, 5.37, 27.35]], "largest_force_eV_per_A": 0.079}, "notes_on_the_results": {"warnings": ["BaCu₂O₂'s bare levels, and so the dipole, are those of its partly filled plane, and may be far from a real surface's. So may the line-up, where the crystals hardly bond.", "The Fermi level has reached r²SCAN's own conduction band, whose carriers hold it back, so the barriers are less sure. The edges are read just behind the relaxed atoms.", "Alone, the slab of BaCu₂O₂ has rearranged, moving an atom of Cu by 1.2 Å, much as in the joined cell. Its bare levels are that slab's, and the work is measured against it."]}, "run_times": ["structure search with the learned potential PET-MAD and D3 (56 atoms): 95 s on 16 vCPUs (Intel Xeon).", "r²SCAN+rVV10 potentials and edges of a bulk crystal in our DFT code (10 atoms): 6 s on 16 vCPUs (AMD EPYC).", "HSE06 band edges of a bulk crystal in our DFT code (10 atoms): 7 s on 16 vCPUs (AMD EPYC).", "r²SCAN+rVV10 relaxation of a slab in our DFT code, 2 runs (16 to 56 atoms): 111 to 1,517 s each on 16 vCPUs (Intel Xeon).", "r²SCAN+rVV10 single point of a slab in our DFT code, 2 runs (16 to 56 atoms): 93 to 478 s each on 16 vCPUs (AMD EPYC, Intel Xeon).", "r²SCAN+rVV10 relaxation of a slab in our DFT code (40 atoms): 194 s on 16 vCPUs (Intel Xeon).", "r²SCAN+rVV10 single point of a slab in our DFT code (40 atoms): 81 s on 16 vCPUs (Intel Xeon)."]}